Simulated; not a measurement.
{"property": "local vibrational modes of a defect", "host": "θ-Al₂O₃", "formula": "Al2O3", "defect": "Si on a site of Al paired with Si on a site of Al", "symbol": "Si_Al–Si_Al", "charge": "-2", "space_group_of_the_host": "C2/m", "series": ["Local modes of Si on a site of Al paired with another defect, in θ-Al₂O₃", "Local modes of Si_Al–Si_Al in θ-Al₂O₃, by charge", "Local modes of Si_Al–Si_Al(-2) across hosts"], "method": "Every value is calculated by DFT, and not measured, in the plane-wave PAW program VASP 6.6.1, and is in the meta-GGA r²SCAN unless it's under another method's name. The cell has 100 sites, on the lattice of r²SCAN in our DFT code, with one mean-value k-point, a cutoff of 500 eV and the PAW files Al, O_GW_new and Si. Its charge has a uniform background, and its forces no correction for that. Each run began with a rough one in PBEsol, from neutral atoms, whose mismatch in charge can set off a BRMIX warning there. The form and spin that it starts from were the lowest at this charge in HSE06, in a search of many sites, shapes and spins in our DFT code, on an earlier build, in which this charge is stable for some Fermi levels. That leaves out states whose carrier spreads into the host's bands. Such a search misses a lower form in about 4% of cases. r²SCAN relaxed that start, and moved each light atom (Si#1 and Si#2) by ±0.02 Å along three axes. The other force constants began as the perfect supercell's in r²SCAN, with guessed springs for new bonds. Those that a local mode needs were then calculated, by further moves along it, until at least 95% of it lay along calculated moves. That analysis is by our own code. To compare methods, the screened hybrid HSE06 and the GGAs PBEsol and RPBE were each set to relax the defect in that cell, and to move it there along the highest of those modes, up to three (only the highest of a degenerate set), allowing for a small change in their shape. All keep that one lattice. Each method's own would change its values. There is no dispersion term, spin–orbit coupling, temperature or zero-point expansion of the lattice.", "lab_check": "For modes of heavier atoms, r²SCAN passed a check against 45 measured lines in semiconductors, with none in an oxide. It found no mode for one. Its harmonic values of the rest were 2.0% off on average and 9% at worst, and its changes between defects in one host were 8% off, with the right sign in 269 of the 270 that were over 3%. HSE06 was about 2% off, and PBEsol and RPBE 3 to 4% too low. Over both H and heavier atoms, 45 isotope shifts were 4.6% off. Most of the measured lines were read in abstracts, reviews and tables, and no mode in a gap of the host's bands was among them.", "known_error": "In 95 defects in oxides, nitrides and other crystals with wide gaps, a cell of about twice this size changed local modes by 0.5% on average and 2.6% at most, but for one that relaxed otherwise. A 2×2×2 k-mesh changed those of about 120 defects by 0.2% on average and 3% at most. Harder PAW files at 950 eV changed 115 defects' modes by 0.5% on average and 7% at most. Moving every atom changed three defects' by at most 0.2%. A mode near a band's edge can count as local in one cell and not in another, and one can be missed if it's weakly localised, above all in a gap, or if it lies mostly on a displaced neighbour. Under 1,000 cm⁻¹ HSE06's values, which come from its forces, are now and then rough. ", "definitions": "A local mode here lies outside the perfect crystal's phonon bands (over 1% above their top, or in a gap and 2.5% clear of them), and has at least 30% of its kinetic energy on the light atoms and their neighbours. The defect's other atoms may have modes of their own, which are given apart, and only where they were calculated and lie over 2% above the bands. The point group is that of the atoms within about 3 Å of the defect, to 0.05 Å. Modes that it makes degenerate are given as one, at their mean, since the cell's shape and its k-points can split them, and can lower the point group too. Wavenumbers are harmonic unless they're called anharmonic, and are for each element's commonest isotope. Whether a mode shows in infrared absorption or Raman scattering isn't calculated. A light atom's force constants and own wavenumbers are with every other atom held, along its three principal axes, and aren't lines of a spectrum. Its quartiles are those of the wavenumbers among which its kinetic energy along that axis is shared once all atoms move. Inside the host's bands these are rough, since they rest mostly on the perfect crystal's force constants, and are no sharp lines. A small v is a vacancy.", "structure_in_r²SCAN": {"shape": "One Si lies 0.34 Å from a 4-fold site of Al, with 3 O at 1.63 to 1.68 Å and 1 Si at 2.23 Å. One Si lies between the sites, with 3 O at 1.75 to 1.76 Å, 1 Si at 2.23 Å and 2 Al at 2.48 Å. A 6-fold site of Al is empty, 3.38 Å from the Si and 1.34 Å from the Si. Those two atoms are 2.23 Å apart.", "point_group": "Cs", "atoms_Å": {"Si#1": "0.000 0.000 0.000", "Si#2": "-2.227 0.001 0.070", "O#3": "0.068 0.000 -1.629", "O#4": "0.812 -1.368 0.532", "O#5": "0.812 1.368 0.532", "O#6": "-2.822 -1.642 -0.069", "O#7": "-2.824 1.643 -0.069", "O#8": "-1.788 0.002 1.770", "Al#9": "-3.221 -1.271 -1.816", "Al#10": "-3.221 1.273 -1.816"}, "largest_force_left_eV/Å": 0.008}, "electrons_in_r²SCAN": {"net_spin_μB": 0, "least_gap_within_one_spin_at_the_k_point_eV": 2.56, "energies_of_other_net_spins_above_it_unrelaxed_eV": {"2 μB": 2.32}}, "top_of_the_host's_phonon_bands_in_r²SCAN": "955 cm⁻¹, from the force constants of a perfect cell of 190 sites. Those lack the long-range field of the longest longitudinal optical waves, which may lie higher, or in a gap. Without that field a gap among the optical bands can also close, and a mode in it then isn't listed.", "local_modes": [{"r²SCAN_wavenumber_cm⁻¹": 1005, "degeneracy": 1, "lies": "5% above the host's phonon bands, but so near them that the longest longitudinal optical waves, which the cell lacks, may reach it", "motion": "It mainly stretches O#3–Si#1.", "shares_of_its_kinetic_energy": {"O#3": 0.52, "Si#1": 0.16}, "moves_for_a_longest_of_1": {"Si#1": "-0.04 0.00 0.42", "Si#2": "0.03 0.00 0.07", "O#3": "0.15 0.00 -0.99", "O#6": "-0.01 0.03 -0.07", "O#7": "0.00 -0.03 -0.06", "O#8": "-0.01 0.00 -0.07"}, "changes_of_bonds_with_those_moves": {"Si#1–O#3": 1.42, "Si#1–O#4": -0.14, "Si#1–O#5": -0.14, "Si#2–O#8": -0.15}, "isotopes_in_r²SCAN": [{"change": "³⁰Si in place of ²⁸Si at Si#1 and Si#2", "wavenumber_cm⁻¹": 1000, "shift_cm⁻¹": -5.5}, {"change": "¹⁸O in place of ¹⁶O at O#3", "wavenumber_cm⁻¹": 980, "shift_cm⁻¹": -24.9}], "by_method_cm⁻¹": {"r²SCAN": 1005, "HSE06": 1009, "PBEsol": 976, "RPBE": 983}, "methods'_range_as_%_of_their_mean": 3.3}], "light_atoms_in_r²SCAN": [{"atom": "Si#1", "neighbours_Å": {"O#3": 1.631, "O#4": 1.678, "O#5": 1.678, "Si#2": 2.228}, "principal_axes": [{"axis": "-0.47 0.00 -0.88", "force_constant_eV/Å²": 40.1, "own_wavenumber_cm⁻¹": 624, "quartiles_cm⁻¹": [320, 510, 840]}, {"axis": "-0.03 1.00 0.02", "force_constant_eV/Å²": 33.8, "own_wavenumber_cm⁻¹": 573, "quartiles_cm⁻¹": [300, 460, 830]}, {"axis": "0.88 0.03 -0.47", "force_constant_eV/Å²": 33.1, "own_wavenumber_cm⁻¹": 567, "quartiles_cm⁻¹": [290, 500, 660]}]}, {"atom": "Si#2", "neighbours_Å": {"O#6": 1.753, "O#7": 1.753, "O#8": 1.756, "Si#1": 2.228, "Al#9": 2.482, "Al#10": 2.482}, "principal_axes": [{"axis": "0.81 0.01 0.59", "force_constant_eV/Å²": 29.7, "own_wavenumber_cm⁻¹": 537, "quartiles_cm⁻¹": [310, 570, 660]}, {"axis": "0.01 -1.00 0.00", "force_constant_eV/Å²": 27.8, "own_wavenumber_cm⁻¹": 520, "quartiles_cm⁻¹": [240, 460, 690]}, {"axis": "-0.59 0.00 0.81", "force_constant_eV/Å²": 23.0, "own_wavenumber_cm⁻¹": 472, "quartiles_cm⁻¹": [260, 420, 540]}]}], "bonds_by_method_Å": {"mean from Si#1 to O#3, O#4 and O#5": {"r²SCAN": 1.662, "HSE06": 1.658, "PBEsol": 1.671, "RPBE": 1.671}, "mean from Si#2 to O#6, O#7 and O#8": {"r²SCAN": 1.754, "HSE06": 1.749, "PBEsol": 1.759, "RPBE": 1.765}}, "host_crystal": {"primitive_cell_Å": ["0.0000 2.9100 0.0000", "-1.3533 0.0000 5.4554", "5.9045 -1.4550 -0.0128"], "supercell_matrices": {"100 sites": [[-2, 1, 1], [-3, -1, -1], [0, -2, 0]]}}, "run_times": ["r²SCAN relaxation, force constants and local modes, in VASP, in the small cell (100 atoms): 2,641 s on 16 vCPUs (AMD EPYC).", "HSE06 relaxation and displacements, in VASP, in the small cell (100 atoms): 1,249 s on 32 vCPUs (AMD EPYC).", "PBEsol relaxation and displacements, in VASP, in the small cell (100 atoms): 406 s on 16 vCPUs (AMD EPYC).", "RPBE relaxation and displacements, in VASP, in the small cell (100 atoms): 686 s on 16 vCPUs (AMD EPYC).", "r²SCAN single point at another spin, in VASP, in the small cell (100 atoms): 219 s on 16 vCPUs (Intel Xeon)."]}